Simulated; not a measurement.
{"subject": "a clean grain boundary", "material": "IrAl (CsCl type)", "boundary": "Σ11 (113)[1-10] symmetric tilt boundary", "method": "Plane-wave PAW DFT in our DFT code, at 0 K, without vibrations or spin–orbit coupling. The cell is a periodic bicrystal of 56 atoms, with two equivalent boundaries about 13 Å apart. r²SCAN relaxed its atoms (to 0.01 eV/Å, from a shaken start in place of the program's test for saddles) and its third vector, with the other two held at r²SCAN's bulk lattice. The boundary's energy is the bicrystal's excess over the perfect crystal, on the same k-points in the plane. The work of separation is the energy to part one boundary into two faces in the same repeat, so it has no plastic work and no larger reconstruction. The faces are as the cut leaves them, and may keep part of the boundary. r²SCAN relaxed the faces on a coarser mesh, and their energy is on the bicrystal's. The values in PBEsol and RPBE are single points on r²SCAN's structures, scaled evenly to each method's own bulk volume. The bicrystal's mesh has 110 k-points, a Gaussian smearing of 0.15 eV is extrapolated to none, and the smooth cutoff's middle is 570 eV in r²SCAN, 450 eV in PBEsol and 450 eV in RPBE. The search for lower electronic states was on for these energies.", "search": "Potentials only proposed the structures. 425 trials, many with annealing, varied the grains' slide and the boundary's number of atoms, in repeats of up to 2 coincidence cells, at the crystal's own composition. Most ran on the learned potential NEP89, and the learned potential PET-MAD ranked the best. The first two searches, which were independent, ended on the same energy. r²SCAN relaxed 5 candidates, and this is the lowest that ended soundly, or the simplest within 0.003 J/m² plus 0.7% of it. The cut is the weakest that the potential found among 38 flat and wavy ones, with the two weakest compared in r²SCAN.", "lab_check": "Our energies of conducting compounds' boundaries have no lab check, as we found no usable measurement.", "our_tests": "These are of samples from all our crystals. Of 62 boundaries searched again, about three times as long and from other seeds, 4 fell by 3 to 5% in energy and no other by over 1%. In 30, grains 1.7 times as thick changed the energy by 1.3% on average (at most 6.5%), and the excess volume by 0.03 Å (10% of its mean). Relaxing 13 again, with no symmetry and the program's own tolerances and test for saddles, left 12 within 0.5%, while one grain of the other transformed. On six, VASP's r²SCAN was within 3% of our DFT code's in the work of separation, and in the energy within 4%, or 0.003 J/m² for a twin of 0.02.", "doubts": ["Its work of separation is an upper bound, as a larger repeat or a further search may find a weaker cut."], "geometry": {"relation": "The upper grain is the lower one turned by 180° about the boundary's normal.", "disorientation_deg": 50.5, "lower_grain's_directions": {"x": "[1-10]", "y": "[33-2]"}, "r²SCAN_lattice_constants_A": [2.994, 2.994, 2.994], "in_series": ["symmetric tilt about [1-10], at 50.5° (the tilt angle, which is 0° on (001))", "symmetric tilt about [11-2], at 63.0° (the tilt angle, which is 0° on (1-10))", "the misorientation of the (113) twin, on other planes through [1-10], at 0.0° (the plane's inclination to (113))"]}, "boundary_energy_J_m2": {"r²SCAN": 1.444, "PBEsol": 1.403, "RPBE": 1.235}, "work_of_separation_J_m2": {"r²SCAN": 3.75, "PBEsol": 3.96, "RPBE": 3.1}, "agreement": "The methods agree on the sign of the boundary's energy, and span 14% of r²SCAN's value. The methods agree on the sign of the work of separation, and span 23% of r²SCAN's value.", "r²SCAN_form": {"about": "A bond joins unlike atoms within 3.24 Å, so any between like atoms go uncounted. An atom is disturbed if its nearest shells, of twelve or more atoms, lie, as a root mean square, over a tenth of the shortest bond from their places in either grain. A hole's radius is the distance from its middle to the nearest nucleus. Counts are for one boundary.", "excess_volume_A3_per_A2": 0.5, "repeat_in_coincidence_cells": 1, "repeat's_area_A2": 29.7, "the_boundary's_plane_is": "no mirror or glide plane", "disturbed_atoms_per_nm2": 37.0, "net_bonds_missing_per_nm2": 16.8, "bonds_cut_in_separation_per_nm2": 23.6, "shortest_distances_A": {"bicrystal": {"Al–Al": 2.85, "Al–Ir": 2.43, "Ir–Ir": 2.6}, "bulk": {"Al–Al": 2.99, "Al–Ir": 2.59, "Ir–Ir": 2.99}}, "roomiest_hole's_radius_A": {"bicrystal": 2.13, "bulk": 1.67}}, "r²SCAN_sites": {"about": "The 12 most disturbed of the boundary's unlike sites, and then the bulk's.", "columns": ["element", "height_over_the_boundary_A", "in_each_repeat", "bonds", "shortest_bond_A", "mean_bond_A", "voronoi_volume_A3", "bader_charge_e"], "rows": [["Al", 0.19, 1, 7, 2.43, 2.54, 13.5, 2.23], ["Ir", 0.25, 1, 8, 2.59, 2.67, 14.9, -2.7], ["Al", 0.64, 1, 6, 2.59, 2.78, 17.6, 2.06], ["Al", -1.21, 1, 7, 2.57, 2.66, 15.6, 2.14], ["Ir", -1.07, 1, 7, 2.47, 2.63, 14.1, -2.06], ["Ir", -1.92, 1, 6, 2.43, 2.54, 14.9, -2.23], ["Ir", 1.52, 1, 7, 2.47, 2.58, 13.5, -2.3], ["Al", 1.66, 1, 7, 2.58, 2.64, 14.8, 2.2], ["Ir", 2.31, 1, 8, 2.45, 2.62, 13.8, -2.56], ["Al", -3.18, 1, 8, 2.47, 2.58, 13.5, 2.31], ["Ir", -2.67, 1, 7, 2.54, 2.6, 14.7, -2.01], ["Al", -2.27, 1, 8, 2.53, 2.61, 13.6, 2.3], ["Ir", "bulk", null, 8, 2.59, 2.59, 13.4, -2.33], ["Al", "bulk", null, 8, 2.59, 2.59, 13.4, 2.33]]}, "r²SCAN_other_forms": [{"repeat_in_coincidence_cells": 1, "boundary_energy_J_m2": 1.62, "excess_volume_A3_per_A2": 0.46}, {"repeat_in_coincidence_cells": 2, "boundary_energy_J_m2": 1.727, "excess_volume_A3_per_A2": 0.53}], "r²SCAN_structure": {"about": "The relaxed bicrystal, in Cartesian Å. One boundary lies at z = 13.14, and the other at about 0.", "cell": [[4.234, 0.0, 0.0], [2.117, 7.021, 0.0], [0.0, 0.0, 26.274]], "atoms": ["Al 4.23 3.34 0.19", "Ir 4.23 0.74 0.25", "Al 2.12 5.21 0.64", "Ir 2.12 2.65 1.52", "Al 2.12 0.05 1.66", "Ir 4.23 4.58 2.31", "Al 4.23 1.94 2.71", "Ir 2.12 6.44 3.10", "Al 2.12 3.90 3.66", "Ir 2.12 1.31 4.09", "Al 4.23 5.80 4.52", "Ir 4.23 3.22 5.02", "Al 4.23 0.65 5.41", "Ir 2.12 5.14 5.87", "Al 2.12 2.55 6.34", "Ir 2.12 0.01 6.79", "Al 4.23 4.48 7.25", "Ir 4.23 1.90 7.70", "Al 2.12 6.39 8.20", "Ir 2.12 3.83 8.54", "Al 2.12 1.22 9.06", "Ir 4.23 5.72 9.49", "Al 4.23 3.13 9.96", "Ir 4.23 0.60 10.47", "Al 2.12 5.11 10.87", "Ir 2.12 2.48 11.22", "Al 2.12 0.01 11.92", "Ir 4.23 4.41 12.06", "Al 2.12 3.68 13.33", "Ir 2.12 6.28 13.38", "Al 4.23 1.81 13.78", "Ir 4.23 4.37 14.66", "Al 4.23 6.97 14.79", "Ir 2.12 2.44 15.45", "Al 2.12 5.08 15.85", "Ir 4.23 0.59 16.24", "Al 4.23 3.12 16.79", "Ir 4.23 5.72 17.22", "Al 2.12 1.22 17.65", "Ir 2.12 3.80 18.16", "Al 2.12 6.37 18.55", "Ir 4.23 1.88 19.00", "Al 4.23 4.47 19.47", "Ir 4.23 7.01 19.92", "Al 2.12 2.54 20.39", "Ir 2.12 5.12 20.84", "Al 4.23 0.63 21.33", "Ir 4.23 3.20 21.68", "Al 4.23 5.80 22.20", "Ir 2.12 1.30 22.63", "Al 2.12 3.89 23.09", "Ir 2.12 6.42 23.60", "Al 4.23 1.91 24.00", "Ir 4.23 4.54 24.35", "Al 4.23 7.01 25.06", "Ir 2.12 2.61 25.20"]}, "run_times": ["search for the boundary's low forms, on the learned potential NEP89 (in LAMMPS) and the learned potential PET-MAD, 2 runs: 336 to 405 s each on 16 vCPUs (AMD EPYC).", "r²SCAN relaxation of the bulk, in our DFT code (2 atoms): 16 s on 16 vCPUs (AMD EPYC).", "r²SCAN relaxation of one form of the boundary, with single points of it and of the perfect crystal, in our DFT code, 5 runs (56 to 108 atoms): 128 to 414 s each on 16 vCPUs (AMD EPYC).", "r²SCAN single points of the bicrystal and the perfect crystal, in our DFT code, 2 runs (56 atoms): 501 to 586 s each on 16 vCPUs (AMD EPYC).", "search for the weakest cut, on the learned potential PET-MAD (56 atoms): 52 s on 16 vCPUs (AMD EPYC).", "r²SCAN relaxation and single point of the cleaved cell, in our DFT code, 2 runs (56 atoms): 462 to 641 s each on 16 vCPUs (AMD EPYC).", "PBEsol relaxation of the bulk, in our DFT code (2 atoms): 14 s on 16 vCPUs (AMD EPYC).", "PBEsol single points of the bicrystal and the perfect crystal, in our DFT code (56 atoms): 194 s on 16 vCPUs (AMD EPYC).", "PBEsol single point of the cleaved cell, in our DFT code (56 atoms): 190 s on 16 vCPUs (AMD EPYC).", "RPBE relaxation of the bulk, in our DFT code (2 atoms): 12 s on 16 vCPUs (AMD EPYC).", "RPBE single points of the bicrystal and the perfect crystal, in our DFT code (56 atoms): 221 s on 16 vCPUs (AMD EPYC).", "RPBE single point of the cleaved cell, in our DFT code (56 atoms): 141 s on 16 vCPUs (AMD EPYC).", "r²SCAN single points of the bicrystal and the perfect crystal, in our DFT code (108 atoms): 852 s on 32 vCPUs (AMD EPYC)."]}